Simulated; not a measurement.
{"material": "amorphous Si₈₅Ti₈Mg₇ oxynitride with 33% N", "family": "silicate, aluminate and oxynitride glasses", "design": {"Al": 0, "Mg": 7, "Sr": 0, "La": 0, "Y": 0, "Sc": 0, "Ta": 0, "Ti": 8, "nitrogen": 33}, "nominal_atomic_percent": {"Si": 32.0, "Ti": 3.01, "Mg": 2.63, "O": 41.78, "N": 20.58}, "method": "One small cell of this glass, which a learned potential quenched from the melt. r²SCAN in the DFT code relaxed the atoms without spin, in a cell whose volume the potential had set, and HSE06 was run on the result. A gap lies between a cell's highest filled and lowest empty levels at Γ, so tail and defect states count. The formation energy is from the elements' crystals and O₂ and N₂ molecules, with no correction. The quench is many orders of magnitude faster than any real melt's, and the glass has no hydrogen or pores, so a deposited film may be denser or lighter. This composition may crystallise, unmix or lose nitrogen when it is really melted.", "check_against_measurements": "None of these values has been checked against measurements.", "atoms_in_the_cell": {"Mg": 2, "N": 16, "O": 32, "Si": 25, "Ti": 2}, "shows_crystalline_order": false, "formation_energy_ev_per_atom": -2.231, "r2scan_gap_ev": 2.345, "hse06_gap_ev": 3.476, "relaxation": {"converged": true, "steps": 8, "energy_change_ev": -0.175, "largest_force_left_ev_per_angstrom": 0.026}, "structure_from_the_learned_potential": {"cubic_cell_side_angstrom": 9.971, "positions_angstrom": {"Mg": [[1.557, 9.602, 8.045], [8.51, 5.929, 0.449]], "N": [[2.179, 7.076, 4.236], [3.204, 6.757, 1.498], [7.271, 8.492, 3.313], [2.732, 1.776, 6.251], [6.714, 4.691, 5.982], [5.473, 2.08, 5.304], [8.407, 0.563, 9.578], [7.769, 7.65, 9.802], [2.623, 8.722, 9.574], [9.658, 8.308, 4.233], [0.293, 1.452, 4.319], [7.758, 1.403, 3.702], [6.102, 3.334, 2.819], [5.334, 8.701, 0.922], [9.711, 3.074, 9.14], [7.33, 2.488, 7.537]], "O": [[5.998, 2.353, 0.152], [1.114, 0.794, 0.079], [1.736, 4.453, 0.668], [2.115, 3.883, 8.101], [2.232, 4.448, 5.628], [4.938, 1.298, 7.811], [8.584, 6.114, 2.393], [1.462, 9.457, 5.929], [9.325, 3.992, 6.53], [8.687, 3.833, 3.426], [6.209, 9.04, 8.174], [4.329, 4.281, 0.915], [4.501, 8.172, 3.39], [7.071, 4.672, 1.077], [4.908, 7.025, 9.166], [9.831, 8.449, 8.352], [4.515, 3.716, 7.057], [6.066, 7.28, 5.99], [5.411, 0.576, 2.97], [0.916, 7.028, 6.548], [6.484, 5.825, 3.612], [2.233, 9.142, 2.293], [2.728, 4.696, 3.066], [8.659, 6.123, 4.879], [7.395, 9.555, 6.004], [0.129, 1.481, 7.024], [4.303, 5.669, 4.992], [4.649, 9.491, 6.027], [0.063, 8.629, 0.903], [9.547, 2.105, 1.731], [8.447, 6.296, 7.39], [0.33, 5.794, 8.995]], "Si": [[3.014, 5.046, 1.505], [2.921, 3.476, 6.751], [8.45, 7.205, 3.617], [2.8, 5.457, 4.499], [1.021, 4.258, 9.204], [6.033, 3.223, 6.516], [9.887, 6.89, 7.806], [8.882, 8.881, 9.716], [9.172, 2.258, 3.323], [9.633, 1.651, 0.197], [8.322, 5.223, 6.155], [3.882, 7.804, 0.261], [4.381, 1.123, 6.271], [6.06, 8.795, 6.517], [1.144, 1.167, 5.702], [6.187, 8.027, 9.538], [5.858, 5.912, 5.127], [5.725, 8.954, 2.613], [5.769, 3.583, 1.179], [7.401, 4.672, 2.795], [3.003, 7.798, 2.893], [6.128, 1.868, 3.695], [1.566, 9.296, 0.795], [1.047, 7.973, 5.186], [9.066, 2.709, 7.524]], "Ti": [[8.33, 9.743, 4.427], [6.552, 1.258, 8.775]]}}, "structure_relaxed_by_dft": {"cubic_cell_side_angstrom": 9.971, "positions_angstrom": {"Mg": [[1.558, 9.648, 8.055], [8.476, 5.948, 0.456]], "N": [[2.185, 7.075, 4.253], [3.21, 6.742, 1.52], [7.256, 8.468, 3.266], [2.759, 1.782, 6.306], [6.72, 4.676, 5.964], [5.499, 2.058, 5.321], [8.389, 0.571, 9.56], [7.725, 7.664, 9.825], [2.576, 8.678, 9.574], [9.651, 8.322, 4.209], [0.5, 1.633, 4.264], [7.848, 1.418, 3.815], [6.176, 3.314, 2.835], [5.289, 8.693, 0.912], [9.724, 3.066, 9.14], [7.339, 2.49, 7.532]], "O": [[6.037, 2.374, 0.175], [1.106, 0.778, 0.053], [1.738, 4.455, 0.669], [2.133, 3.884, 8.116], [2.241, 4.457, 5.658], [5.0, 1.307, 7.806], [8.624, 6.114, 2.374], [1.443, 9.481, 5.917], [9.319, 4.006, 6.554], [8.747, 3.852, 3.399], [6.166, 9.001, 8.159], [4.334, 4.268, 0.972], [4.47, 8.235, 3.389], [7.061, 4.698, 1.093], [4.873, 7.004, 9.172], [9.815, 8.449, 8.354], [4.537, 3.737, 7.075], [5.996, 7.255, 5.95], [5.485, 0.593, 2.969], [0.899, 7.04, 6.536], [6.531, 5.833, 3.596], [2.195, 9.121, 2.289], [2.666, 4.664, 3.076], [8.66, 6.127, 4.884], [7.305, 9.535, 5.977], [0.136, 1.49, 6.998], [4.326, 5.57, 4.885], [4.586, 9.481, 6.049], [0.012, 8.651, 0.922], [9.516, 2.065, 1.731], [8.435, 6.309, 7.391], [0.338, 5.794, 8.975]], "Si": [[3.01, 5.034, 1.536], [2.949, 3.489, 6.773], [8.468, 7.192, 3.598], [2.782, 5.442, 4.495], [1.026, 4.26, 9.208], [6.04, 3.215, 6.516], [9.88, 6.9, 7.799], [8.85, 8.884, 9.714], [9.248, 2.279, 3.347], [9.627, 1.639, 0.201], [8.314, 5.23, 6.157], [3.847, 7.781, 0.261], [4.398, 1.117, 6.28], [5.997, 8.765, 6.511], [1.182, 1.206, 5.665], [6.14, 8.023, 9.532], [5.854, 5.881, 5.086], [5.703, 8.973, 2.589], [5.785, 3.584, 1.217], [7.448, 4.664, 2.796], [2.987, 7.801, 2.893], [6.199, 1.862, 3.727], [1.532, 9.277, 0.793], [1.022, 7.991, 5.171], [9.076, 2.704, 7.522]], "Ti": [[8.239, 9.677, 4.402], [6.56, 1.281, 8.799]]}}, "run_times": ["a learned potential's quench at 7 K/ps in LAMMPS, 4 melts to a run, 4 runs (398 to 399 atoms): 6,511 to 6,558 s each on 4 vCPUs (Intel Xeon).", "a learned potential's quench of 6 small cells in LAMMPS (77 atoms): 282 s on 4 vCPUs (Intel Xeon).", "r²SCAN relaxation, 6 runs (77 to 80 atoms): 29 to 76 s each on 16 vCPUs (AMD EPYC, Intel Xeon).", "r²SCAN single point, 6 runs (77 to 80 atoms): 6 to 13 s each on 16 vCPUs (AMD EPYC, Intel Xeon).", "HSE06 single point, 6 runs (77 to 80 atoms): 12 to 34 s each on 16 vCPUs (AMD EPYC, Intel Xeon)."]}